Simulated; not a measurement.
{"material": "Pnma YAlO₃(100) on Pnma Ca₂Si(011)", "family": "junctions of semiconductors and insulators", "design": {"substrate": "Ca2Si", "film": "YAlO3", "fit": 1}, "method": "One abrupt interface between two stoichiometric slabs in vacuum, at 0 K, with the film strained to the substrate. Indices are on the axes of each space group's standard setting. Each crystal was relaxed beforehand in r²SCAN+rVV10 in VASP. The learned potential PET-MAD ranked its faces and endings, and with D3 chose the arrangement, and but for magnetic metals and some other magnets set the film's thinning and inner displacements and each slab's far face, which DFT holds as they are. r²SCAN+rVV10 in our DFT code (PAW, 480 eV, dipole correction) relaxed up to 6 Å on each side of the interface, and the same atoms of each slab alone, for up to three pairs of endings. The values are those of the pair with the highest work of separation less the cost of its two cuts, which is the potential's less what the bare slabs gain in DFT. Band edges are those of the unstrained bulk crystals in HSE06, plus any spin–orbit shift from r²SCAN in VASP, lined up by the atoms' potentials in each slab's middle, and followed to the interface along any field there.", "check_against_measurements": {"summary": "The valence offsets were compared with published measurements on 103 pairs, whatever face was measured, and the conduction offsets on 40, many of them derived from measured gaps. They were 0.91 and 0.93 eV off (root mean square). Half of the valence offsets were within 0.38 eV, but 19 missed by over 1 eV, and the worst by 3.9 eV. Sorted afterwards, those with a face that is said to be made neutral by a partly filled plane, or with a warning of a field, did no better than predicting no change, and those with a gap of over 6 eV were about 1.2 eV off. The work and the dipole are unchecked. About a fifth of the library was added after this comparison: most of its magnets, ordered alloys and semimetals, every crystal of over 24 atoms, and those with Pr, Nd or a noble gas.", "properties": {"valence offset": {"bar": "missed, with a mean error in a change of 0.92 eV, against a bar of 0.35 and 1.76 for predicting no change", "least_change_taken_as_resolved": "0.95 eV"}, "conduction offset": {"bar": "missed, with a mean error in a change of 0.70 eV, against a bar of 0.35 and 1.42 for predicting no change", "least_change_taken_as_resolved": "0.95 eV"}}}, "warnings": ["Nothing tests how far the two crystals would react in time, or whether this interface could be grown. Other faces, endings or oxygen contents can give very different values."], "caution": "Some of these results are doubtful; see the notes after them.", "substrate": {"formula": "Ca2Si", "space_group": "Pnma", "lattice_lengths_A": [7.59, 4.809, 8.998], "face": "(011)", "cells_in_the_ending": 1, "outer_planes_before_relaxing": "Ca₂, Ca₂Si₂ at 1.1 Å, Ca₂Si₂ at 2.5 Å", "on_the_relaxed_bare_face": "each element's outermost atom lies at a depth of 0.0 Å for Ca and 0.9 Å for Si", "hse06_gap_eV": 0.68, "r2scan_rvv10_gap_without_spin_orbit_coupling_eV": 0.5, "spin_orbit_coupling_included": false, "bare_ionisation_energy_eV": 2.51, "bare_electron_affinity_eV": 1.84}, "film": {"formula": "YAlO3", "space_group": "Pnma", "lattice_lengths_A": [5.308, 7.359, 5.168], "face": "(100)", "cells_in_the_ending": 1, "outer_planes_before_relaxing": "O₂, YAl₂O at 1.0 Å, YO at 1.3 Å, O₂ at 2.2 Å", "on_the_relaxed_bare_face": "each element's outermost atom lies at a depth of 0.0 Å for O, 0.6 Å for Y and 1.0 Å for Al", "note": "The lattice lengths are the unstrained crystal's, and the bare levels the strained film's.", "hse06_gap_eV": 7.36, "r2scan_rvv10_gap_without_spin_orbit_coupling_eV": 6.24, "spin_orbit_coupling_included": true, "bare_ionisation_energy_eV": 7.88, "bare_electron_affinity_eV": 0.52}, "fit": "2 cells of YAlO₃(100) on 1 of Ca₂Si(011), with [010] along [100], in 77.4 Å² and 212 atoms; the film is strained by +3.1% and −1.3% in the plane and −0.6% along its normal", "values": {"valence_offset_eV": -5.23, "conduction_offset_eV": 1.45, "work_of_separation_J_per_m2": 1.42, "shortest_distance_across_A": 2.18, "interface_dipole_eV": 0.13, "alignment": "straddling (type I), with the lower conduction edge in Ca₂Si and the higher valence edge in Ca₂Si"}, "standard_errors": {}, "definitions": {"valence_offset_eV": "The film's valence edge less the substrate's.", "conduction_offset_eV": "The film's conduction edge less the substrate's.", "work_of_separation_J_per_m2": "The energy to part the interface into two relaxed slabs, with the film still strained.", "shortest_distance_across_A": "The shortest distance between an atom of the substrate and one of the film.", "interface_dipole_eV": "How far joining raises the film's levels against the substrate's, from where a common vacuum level puts them."}, "search": ["the learned potential PET-MAD, with D3's dispersion, relaxed 32 placings, and has a work of separation of 1.53 J/m² for this one", "Ca₂Si ends, before relaxing and in one cell of its face, in Ca₂, Ca₂Si₂ at 1.1 Å, Ca₂Si₂ at 2.5 Å", "YAlO₃ ends, before relaxing and in one cell of its face, in O₂, YAl₂O at 1.0 Å, YO at 1.3 Å, O₂ at 2.2 Å"], "other_endings": [], "bonding": "shortest distance across 2.18 Å (O–Ca, the film's atom first); contacts within 1.17 times their covalent radii and 0.7 Å of both atoms' shortest: O–Ca 6.5 per nm² at 2.18–2.81 Å, Y–Si 2.6 per nm² at 2.92–3.01 Å", "structure": {"cell_A": [[7.59, 0.0, 0.0], [0.0, 10.203, 0.0], [0.0, 0.0, 57.6]], "symbols": "Ca Ca Ca Ca Si Si Si Si Ca Ca Ca Ca Ca Ca Ca Ca Si Si Si Si Ca Ca Ca Ca Ca Ca Ca Ca Si Si Si Si Ca Ca Ca Ca Ca Ca Ca Ca Si Si Si Si Ca Ca Ca Ca Ca Ca Ca Ca Si Si Si Si Ca Ca Ca Ca Ca Ca Ca Ca Si Si Si Si Ca Ca Ca Ca O O Y O Al Al O Y O O O O Y O Al Al O Y O O O O Y O Al Al O Y O O O O Y O Al Al O Y O O O O Y O Al Al O Y O O O O Y O Al Al O Y O O O O Y O Al Al O Y O O O O Y O Al Al O Y O O O O Y O Al Al O Y O O O O Y O Al Al O Y O O O O Y O Al Al O Y O O O O Y O Al Al O Y O O O O Y O Al Al O Y O O O O Y O Al Al O Y O O", "substrate_atoms": 72, "positions_from_the_learned_potential_A": [[3.22, 3.83, 7.02], [0.57, 8.94, 7.03], [5.1, 6.7, 7.72], [6.28, 1.59, 7.72], [1.71, 1.43, 7.97], [2.09, 6.53, 7.97], [5.49, 4.1, 9.1], [5.89, 9.21, 9.1], [2.96, 9.15, 9.14], [0.84, 4.05, 9.14], [3.78, 2.07, 10.36], [0.02, 7.17, 10.37], [3.61, 5.92, 10.84], [0.19, 0.82, 10.84], [4.97, 9.04, 11.97], [6.42, 3.94, 11.97], [1.87, 3.71, 12.09], [1.92, 8.81, 12.09], [5.72, 6.5, 13.33], [5.67, 1.4, 13.33], [2.62, 1.17, 13.45], [1.17, 6.27, 13.45], [3.94, 4.25, 14.53], [7.44, 9.35, 14.53], [3.65, 8.22, 15.14], [0.15, 3.12, 15.14], [4.97, 1.11, 16.21], [6.42, 6.21, 16.21], [1.87, 5.98, 16.33], [1.92, 0.88, 16.33], [5.72, 8.76, 17.57], [5.67, 3.66, 17.57], [2.62, 3.43, 17.7], [1.17, 8.53, 17.7], [3.94, 6.52, 18.77], [7.44, 1.42, 18.77], [3.65, 0.28, 19.38], [0.15, 5.39, 19.38], [4.97, 3.37, 20.45], [6.42, 8.47, 20.45], [1.87, 8.24, 20.58], [1.92, 3.14, 20.58], [5.72, 0.83, 21.81], [5.67, 5.93, 21.81], [2.62, 5.7, 21.94], [1.17, 0.6, 21.94], [3.94, 8.79, 23.01], [7.44, 3.69, 23.01], [3.65, 2.55, 23.62], [0.15, 7.65, 23.62], [4.97, 5.64, 24.69], [6.42, 0.54, 24.69], [1.87, 0.31, 24.82], [1.92, 5.41, 24.82], [5.72, 3.09, 26.06], [5.67, 8.2, 26.06], [2.56, 7.98, 26.12], [1.09, 2.86, 26.14], [3.98, 0.89, 27.26], [7.45, 5.8, 27.5], [3.73, 4.68, 27.71], [0.13, 0.01, 27.93], [4.79, 8.02, 28.84], [7.44, 2.82, 30.58], [2.02, 2.48, 28.85], [1.88, 7.87, 28.91], [5.63, 5.37, 30.48], [5.68, 0.18, 30.58], [2.54, 10.03, 30.83], [2.81, 6.08, 30.98], [4.14, 2.75, 30.65], [7.26, 7.81, 30.76], [7.4, 0.32, 50.58], [3.83, 0.32, 50.58], [1.82, 1.11, 49.93], [5.62, 3.4, 49.8], [3.82, 3.92, 49.56], [7.41, 3.92, 49.56], [1.82, 9.14, 49.62], [5.62, 1.19, 49.52], [0.23, 2.32, 48.64], [3.41, 2.32, 48.64], [7.19, 9.94, 48.02], [4.05, 9.94, 48.02], [1.82, 3.69, 47.32], [5.62, 1.69, 47.15], [3.74, 1.27, 47.04], [7.49, 1.27, 47.04], [1.82, 0.85, 46.96], [5.62, 8.99, 46.72], [0.27, 2.76, 45.92], [3.38, 2.76, 45.92], [7.18, 0.22, 45.47], [4.06, 0.22, 45.47], [1.82, 1.35, 44.64], [5.62, 3.39, 44.48], [3.72, 3.82, 44.38], [7.51, 3.82, 44.38], [1.82, 9.34, 44.27], [5.62, 1.19, 44.1], [0.27, 2.32, 43.28], [3.38, 2.32, 43.28], [7.17, 9.97, 42.83], [4.06, 9.97, 42.83], [1.82, 3.74, 42.01], [5.62, 1.69, 41.84], [3.72, 1.27, 41.73], [7.51, 1.27, 41.74], [1.82, 0.84, 41.63], [5.62, 9.0, 41.47], [0.27, 2.77, 40.64], [3.38, 2.77, 40.64], [7.18, 0.22, 40.19], [4.06, 0.22, 40.19], [1.82, 1.35, 39.37], [5.62, 3.39, 39.21], [3.72, 3.82, 39.1], [7.51, 3.82, 39.1], [1.82, 9.34, 38.99], [5.62, 1.19, 38.83], [0.26, 2.31, 38.0], [3.38, 2.3, 37.99], [7.19, 9.96, 37.5], [4.04, 9.96, 37.5], [1.83, 3.74, 36.79], [5.62, 1.66, 36.52], [3.72, 1.25, 36.42], [7.52, 1.26, 36.43], [1.82, 0.83, 36.28], [5.61, 9.02, 36.13], [0.27, 2.8, 35.41], [3.36, 2.78, 35.41], [7.22, 0.23, 34.74], [4.05, 0.22, 34.76], [1.82, 1.41, 34.03], [5.61, 3.5, 33.89], [3.66, 3.74, 33.89], [7.58, 3.76, 33.89], [1.86, 9.47, 33.39], [5.64, 1.27, 33.36], [0.12, 2.34, 32.79], [3.52, 2.28, 32.79], [7.4, 5.42, 50.58], [3.83, 5.42, 50.58], [1.82, 6.21, 49.93], [5.62, 8.5, 49.8], [3.82, 9.02, 49.56], [7.41, 9.02, 49.56], [1.82, 4.03, 49.62], [5.62, 6.29, 49.52], [0.23, 7.42, 48.64], [3.41, 7.42, 48.64], [7.19, 4.84, 48.02], [4.05, 4.84, 48.02], [1.82, 8.79, 47.32], [5.62, 6.79, 47.15], [3.74, 6.38, 47.04], [7.49, 6.38, 47.04], [1.82, 5.95, 46.96], [5.62, 3.89, 46.72], [0.27, 7.86, 45.92], [3.38, 7.86, 45.92], [7.18, 5.32, 45.47], [4.06, 5.32, 45.47], [1.82, 6.45, 44.64], [5.62, 8.49, 44.48], [3.72, 8.92, 44.38], [7.51, 8.92, 44.38], [1.82, 4.24, 44.27], [5.62, 6.29, 44.1], [0.27, 7.42, 43.28], [3.38, 7.42, 43.28], [7.17, 4.87, 42.83], [4.06, 4.87, 42.83], [1.82, 8.84, 42.01], [5.62, 6.79, 41.84], [3.72, 6.37, 41.73], [7.51, 6.37, 41.74], [1.82, 5.94, 41.63], [5.62, 3.9, 41.47], [0.27, 7.87, 40.64], [3.38, 7.87, 40.64], [7.18, 5.32, 40.19], [4.06, 5.32, 40.19], [1.82, 6.45, 39.37], [5.62, 8.49, 39.21], [3.72, 8.92, 39.1], [7.51, 8.92, 39.1], [1.82, 4.24, 38.99], [5.62, 6.29, 38.83], [0.26, 7.41, 38.0], [3.39, 7.41, 38.0], [7.17, 4.86, 37.51], [4.05, 4.86, 37.52], [1.83, 8.85, 36.8], [5.62, 6.8, 36.54], [3.72, 6.37, 36.44], [7.5, 6.38, 36.45], [1.81, 5.94, 36.35], [5.61, 3.9, 36.16], [0.31, 7.92, 35.4], [3.33, 7.9, 35.39], [7.2, 5.35, 34.79], [4.04, 5.33, 34.81], [1.79, 6.44, 34.15], [5.6, 8.54, 33.89], [3.66, 8.81, 33.83], [0.02, 8.86, 33.85], [1.84, 4.29, 33.63], [5.59, 6.36, 33.37], [0.16, 7.36, 32.84], [3.43, 7.29, 32.81]], "relaxed_positions_A": [[3.22, 3.83, 7.02], [0.57, 8.94, 7.03], [5.1, 6.7, 7.72], [6.28, 1.59, 7.72], [1.71, 1.43, 7.97], [2.09, 6.53, 7.97], [5.49, 4.1, 9.1], [5.89, 9.21, 9.1], [2.96, 9.15, 9.14], [0.84, 4.05, 9.14], [3.78, 2.07, 10.36], [0.02, 7.17, 10.37], [3.61, 5.92, 10.84], [0.19, 0.82, 10.84], [4.97, 9.04, 11.97], [6.42, 3.94, 11.97], [1.87, 3.71, 12.09], [1.92, 8.81, 12.09], [5.72, 6.5, 13.33], [5.67, 1.4, 13.33], [2.62, 1.17, 13.45], [1.17, 6.27, 13.45], [3.94, 4.25, 14.53], [7.44, 9.35, 14.53], [3.65, 8.22, 15.14], [0.15, 3.12, 15.14], [4.97, 1.11, 16.21], [6.42, 6.21, 16.21], [1.87, 5.98, 16.33], [1.92, 0.88, 16.33], [5.72, 8.76, 17.57], [5.67, 3.66, 17.57], [2.62, 3.43, 17.7], [1.17, 8.53, 17.7], [3.94, 6.52, 18.77], [7.44, 1.42, 18.77], [3.65, 0.28, 19.38], [0.15, 5.39, 19.38], [4.97, 3.37, 20.45], [6.42, 8.47, 20.45], [1.87, 8.24, 20.58], [1.92, 3.14, 20.58], [5.72, 0.83, 21.81], [5.67, 5.93, 21.81], [2.62, 5.7, 21.94], [1.17, 0.6, 21.94], [3.94, 8.79, 23.01], [7.44, 3.69, 23.01], [3.65, 2.55, 23.62], [0.15, 7.65, 23.62], [4.97, 5.64, 24.69], [6.42, 0.54, 24.69], [1.87, 0.31, 24.82], [1.92, 5.41, 24.82], [5.72, 3.09, 26.06], [5.67, 8.2, 26.06], [2.56, 7.97, 26.1], [1.09, 2.85, 26.14], [3.98, 0.87, 27.19], [7.44, 5.82, 27.4], [3.7, 4.64, 27.72], [0.14, -0.03, 27.88], [4.77, 8.0, 28.85], [7.46, 2.81, 30.6], [2.03, 2.33, 28.87], [1.86, 7.82, 28.91], [5.58, 5.36, 30.5], [5.69, 0.15, 30.68], [2.49, 10.02, 30.77], [2.8, 6.11, 31.0], [4.12, 2.75, 30.7], [7.26, 7.79, 30.78], [7.4, 0.33, 50.58], [3.83, 0.33, 50.58], [1.82, 1.12, 49.93], [5.62, 3.4, 49.8], [3.82, 3.92, 49.56], [7.41, 3.93, 49.56], [1.82, 9.14, 49.62], [5.62, 1.19, 49.53], [0.23, 2.32, 48.64], [3.41, 2.32, 48.64], [7.19, 9.95, 48.02], [4.05, 9.94, 48.02], [1.82, 3.69, 47.32], [5.62, 1.7, 47.15], [3.74, 1.28, 47.04], [7.49, 1.28, 47.04], [1.82, 0.86, 46.96], [5.62, 8.99, 46.73], [0.27, 2.76, 45.93], [3.38, 2.76, 45.93], [7.17, 0.22, 45.47], [4.06, 0.22, 45.47], [1.82, 1.35, 44.65], [5.62, 3.4, 44.49], [3.72, 3.82, 44.38], [7.51, 3.82, 44.38], [1.82, 9.34, 44.27], [5.61, 1.19, 44.11], [0.26, 2.32, 43.28], [3.38, 2.32, 43.28], [7.17, 9.97, 42.83], [4.06, 9.97, 42.83], [1.82, 3.74, 42.01], [5.62, 1.69, 41.85], [3.72, 1.27, 41.74], [7.51, 1.27, 41.74], [1.82, 0.85, 41.63], [5.62, 9.0, 41.47], [0.27, 2.77, 40.65], [3.38, 2.77, 40.65], [7.17, 0.22, 40.19], [4.06, 0.22, 40.19], [1.82, 1.35, 39.37], [5.62, 3.4, 39.21], [3.72, 3.82, 39.1], [7.51, 3.82, 39.1], [1.82, 9.34, 38.99], [5.61, 1.19, 38.83], [0.26, 2.31, 38.02], [3.38, 2.3, 38.02], [7.19, 9.96, 37.52], [4.05, 9.96, 37.52], [1.83, 3.74, 36.78], [5.62, 1.66, 36.55], [3.72, 1.25, 36.42], [7.52, 1.26, 36.44], [1.82, 0.83, 36.3], [5.61, 9.03, 36.13], [0.27, 2.79, 35.43], [3.37, 2.78, 35.43], [7.21, 0.23, 34.78], [4.06, 0.21, 34.8], [1.81, 1.39, 34.01], [5.61, 3.51, 33.92], [3.66, 3.74, 33.92], [7.59, 3.76, 33.92], [1.87, 9.45, 33.45], [5.65, 1.27, 33.37], [0.13, 2.36, 32.81], [3.53, 2.3, 32.82], [7.4, 5.43, 50.58], [3.83, 5.43, 50.58], [1.82, 6.22, 49.93], [5.62, 8.51, 49.8], [3.82, 9.03, 49.56], [7.41, 9.03, 49.56], [1.82, 4.04, 49.62], [5.62, 6.29, 49.53], [0.23, 7.43, 48.64], [3.41, 7.43, 48.64], [7.19, 4.84, 48.02], [4.05, 4.84, 48.02], [1.82, 8.79, 47.32], [5.62, 6.8, 47.15], [3.74, 6.38, 47.04], [7.49, 6.38, 47.04], [1.82, 5.96, 46.96], [5.62, 3.89, 46.73], [0.27, 7.86, 45.93], [3.38, 7.86, 45.93], [7.17, 5.32, 45.47], [4.06, 5.32, 45.47], [1.82, 6.45, 44.65], [5.62, 8.5, 44.49], [3.72, 8.92, 44.38], [7.51, 8.92, 44.38], [1.82, 4.24, 44.27], [5.61, 6.29, 44.11], [0.26, 7.42, 43.28], [3.38, 7.42, 43.28], [7.17, 4.87, 42.83], [4.06, 4.87, 42.83], [1.82, 8.84, 42.01], [5.62, 6.8, 41.85], [3.72, 6.37, 41.74], [7.51, 6.37, 41.74], [1.82, 5.95, 41.63], [5.62, 3.9, 41.47], [0.27, 7.87, 40.65], [3.38, 7.87, 40.65], [7.17, 5.32, 40.19], [4.06, 5.32, 40.19], [1.82, 6.45, 39.37], [5.62, 8.5, 39.21], [3.72, 8.92, 39.1], [7.51, 8.92, 39.1], [1.82, 4.24, 38.99], [5.61, 6.29, 38.83], [0.26, 7.41, 38.03], [3.39, 7.41, 38.02], [7.17, 4.87, 37.53], [4.06, 4.87, 37.54], [1.83, 8.86, 36.79], [5.62, 6.8, 36.57], [3.73, 6.37, 36.45], [7.5, 6.38, 36.46], [1.81, 5.94, 36.39], [5.61, 3.9, 36.16], [0.3, 7.92, 35.42], [3.34, 7.9, 35.42], [7.2, 5.35, 34.82], [4.05, 5.33, 34.85], [1.79, 6.45, 34.16], [5.6, 8.52, 33.92], [3.66, 8.8, 33.85], [-0.0, 8.85, 33.86], [1.84, 4.3, 33.67], [5.58, 6.34, 33.35], [0.16, 7.35, 32.86], [3.44, 7.28, 32.84]], "largest_force_eV_per_A": 0.057}, "notes_on_the_results": {"warnings": ["The joined cell has rearranged, moving an atom of Ca in Ca₂Si by 2.0 Å, and another search could end elsewhere."]}, "run_times": ["structure search with the learned potential PET-MAD and D3 (212 atoms): 646 s on 16 vCPUs (AMD EPYC).", "r²SCAN+rVV10 potentials and edges of a bulk crystal in our DFT code, 2 runs (12 to 20 atoms): 7 to 11 s each on 16 vCPUs (AMD EPYC).", "HSE06 band edges of a bulk crystal in our DFT code, 2 runs (12 to 20 atoms): 8 to 19 s each on 16 vCPUs (AMD EPYC, Intel Xeon).", "r²SCAN+rVV10 relaxation of a slab in our DFT code, 3 runs (72 to 212 atoms): 59 to 775 s each on 16 vCPUs (AMD EPYC).", "r²SCAN+rVV10 single point of a slab in our DFT code, 3 runs (72 to 212 atoms): 64 to 336 s each on 16 vCPUs (AMD EPYC)."]}